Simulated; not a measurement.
{"formula": "Ba2YBiO6", "space_group": "C2/m", "property": "orbital make-up of the electronic states", "method": {"name": "r²SCAN, with Löwdin's projections of the states", "program": "our DFT code", "known_error": "In our tests on 61 crystals, our DFT code and VASP agreed within 0.05 eV on a centre and 1 point on a share nine times in ten, but another choice of orbitals often changes a share by 10 to 60% of itself, and typically moves a centre by 0.1 eV, or by 0.3 for an early metal's d and 0.7 for a metal's p."}, "notes": ["Our DFT code projects the states on free atoms' orbitals, made orthogonal by Löwdin's method, and our own script averages over energy, so counts and shares are approximate.", "A shell's centre is the mean energy of the middle 80% of its filled states, over all its element's atoms, and its marks are the means around their 10% and 90% points. Its count includes its share of the bonds, so a formally empty shell has one too.", "What a shell has below the lowest energy that is counted, as in the 2s bands of N, O and F, is left out, so its count can be short.", "Energies are from the valence-band top, and states are counted down to −12 eV, or −17 for Ba 5p and Bi 6s. A shell may have gaps between its marks, so its centre is a mean and needn't be a level. Weight in a distant band can pull a mark far out, and the centre too.", "The shares of the highest filled and the lowest empty state are means over any states that are degenerate with them. Those within 0.3 eV can differ, since a flatter band nearby can outweigh that state.", "The rest of the states lies in shells that aren't named, such as most elements' outer s, or in no orbital, as between the atoms. Most metals' empty p shells aren't projected on, so their neighbours' counts and shares take in part of that weight.", "The empty d shell of Ba is projected on for the shares, and not for the counts.", "The d shells of Ba and Y are wide enough to take in part of the neighbours' states, so their weight in the filled states can be too high.", "These states are calculated without spin–orbit coupling, which would split Ba 5p and Bi 6p.", "The remaining notes are on the crystal's structure and ground state.", "The gap in r²SCAN is typically 20 to 30% too narrow, by our tests."], "structure": {"cell": {"a": 10.509, "b": 6.069, "c": 6.102, "beta": 125.39}, "sites": [["Ba", "4i", 0.2494, 0, 0.7468], ["Y", "2a", 0, 0, 0], ["Bi", "2d", 0, 0.5, 0.5], ["O", "4i", 0.2578, 0, 0.2054], ["O", "8j", 0.0277, 0.2566, 0.286]], "relaxed_in": "r²SCAN", "starting_structure": "a guess, made by putting other elements into another crystal's structure, and relaxing or resizing it with learned potentials"}, "values": {"filled_shells": {"Ba 5p": {"electrons_per_atom": 5.9, "centre_eV": -10.46, "lower_mark_eV": -10.6, "upper_mark_eV": -10.0}, "Y 4d": {"electrons_per_atom": 1.3, "centre_eV": -2.05, "lower_mark_eV": -5.9, "upper_mark_eV": -1.0}, "Bi 6s": {"electrons_per_atom": 0.9, "centre_eV": -8.1, "lower_mark_eV": -8.4, "upper_mark_eV": -8.0}, "Bi 6p": {"electrons_per_atom": 1.1, "centre_eV": -3.49, "lower_mark_eV": -3.9, "upper_mark_eV": -2.9}, "O 2p": {"electrons_per_atom": 5.1, "centre_eV": -1.33, "lower_mark_eV": -3.7, "upper_mark_eV": -0.3}}, "shares_within_0.3_eV_of_the_valence_band_top_percent": {"O 2p": 95, "Ba 5d": 2, "the rest": 2}, "shares_within_0.3_eV_of_the_conduction_band_bottom_percent": {"O 2p": 44, "Bi 6s": 31, "Y 4d": 13, "Ba 5d": 1, "the rest": 11}, "shares_of_the_highest_filled_state_percent": {"O 2p": 95, "Ba 5d": 2, "Y 4d": 1, "the rest": 1}, "shares_of_the_lowest_empty_state_percent": {"O 2p": 40, "Bi 6s": 32, "Y 4d": 18, "Ba 5d": 1, "the rest": 9}}, "ground_state": {"method": "r²SCAN", "program": "our DFT code", "energy_above_hull_meV_per_atom": 0, "magnetic_order": "none"}, "notes_on_the_results": {"notes": ["The highest energy at which Ba 5p holds most of the states is −10.28 eV, and the next band begins 1.85 eV above that."]}, "run_times": {"this_property": ["Our DFT code, r²SCAN single point with density of states, 2 runs (10 atoms, 6×6×6 k-mesh, 13×13×13 k-mesh for the density of states): 32 to 37 s each on 16 vCPUs (AMD EPYC).", "Of these, the runs added for the analysis of the shells (methods run: r²SCAN) used 8.5 vCPU-minutes.", "Of these, the runs added for the analysis of the band edges (methods run: r²SCAN) used 9.9 vCPU-minutes.", "A calculation may also rest on runs that weren't added for it."]}}